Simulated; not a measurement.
{"reaction": "RhH(PF3)3 + Si2H6 → RhH(SiH3)2(PF3)3", "what": "Oxidative addition in the gas: the metal inserts into the Si–SiH3 bond of Si2H6.", "about": "One reaction of two uncharged molecules in the gas. The first is a precursor for atomic layer or chemical vapour deposition, a fragment of one or the product of its earlier exchanges, and the other a co-reactant, etchant, by-product or radical that it may meet. Such reactions run where doses overlap, and are only analogues of those on a surface. The reaction was listed by rule, so the same pair may react faster in another way, and its molecules may never have been made. Each is taken as a monomer, though some, such as BH3 and many of Al's, dimerise. Formulas show which atoms are joined, and no multiple bonds.", "method": {"program": "PySCF 2.15.1, in Gaussian basis sets with density fitting. Elements beyond Kr have scalar-relativistic core potentials, and lighter ones no relativity.", "search": "The learned potential OrbMol-v2 searched each molecule's shapes, conformers and spins. It sought the path from random guesses with the bonds half made, and by drawing the free molecules together, and followed each saddle down on both sides. Isomers of one complex are taken to interconvert freely.", "structures": "The lowest few forms of each molecule and the lowest path's saddles were relaxed in ωB97X-D3(BJ), in def2-TZVP with def2-SVP on C and H. So were that path's intermediates, and the reactants' complex and the deepest one where the potential binds them by over 34 kJ/mol, in one whole spin. That functional also gave the harmonic vibrations (by finite differences), the dipoles, the Mayer bond orders and the Hirshfeld charges, whose free atoms are spherical, spin-restricted Hartree–Fock ones.", "energies": "Single points on those structures in def2-TZVPD, with no counterpoise correction. ωB97M-V is the main method, and each molecule has the spin that is lowest in it. Open shells are unrestricted, and so is a singlet saddle, pair's complex or molecule with a partly filled d shell, where ωB97X-D3(BJ) finds that lower. Those states were tested for stability only in that functional, from which the others start. The d⁰ molecules of Cr, Ru and Os were tested too, unless a doubt says otherwise, but are taken as open shells only where all four functionals prefer that by 8 kJ/mol or more, since exact exchange favours it. Other singlet molecules are restricted and untested. r²SCAN has no exact exchange, and usually puts barriers too low. Spin–orbit coupling is left out, but for the levels of free O, OH and halogen atoms, which are from separate first-order PBE0 runs in our DFT code.", "thermal_terms": "Ideal gases at 1 bar, of rigid rotors with unscaled harmonic vibrations, each in one conformer. The entropy of modes under about 100 cm⁻¹ is damped by Grimme's formula. All the methods share these terms.", "rates": "Transition-state theory from the free reactants over each saddle, with Eckart's tunnelling. That is in series with their meeting, as hard spheres 5 Å across, and with the products' parting, by detailed balance with such a meeting (or for a single product, with its falling apart at kT/h). They're forward rates, in the limit of high pressure, with any complex in a steady state. An error of 10 kJ/mol changes one eightfold at 300 °C. The shared entropies' error can be tenfold too, and isn't in the spread."}, "known_errors": ["Against measurements on small molecules, ωB97M-V missed three of our five marks. Its reaction enthalpies are off by 7 kJ/mol on average (8%) in 27 cases with no transition metal, which passed, and by 20 (24%) in 14 with one, which missed. Its 16 rates of abstraction are off threefold on average, which passed. Its 12 other rates are off twentyfold, and their changes between like cases by 106%, which missed. The worst are its only two of transition metals: Ti(NMe2)4 with NH3 is ten million times too slow, for no known reason, and Fe(CO)4 with H2, which changes spin, 20,000 times too fast. Its 20 activation energies are off by 7 kJ/mol (42%), which missed. In that order CCSD(T), which lacks that Ti case, is off by 6%, 16%, elevenfold, eightfold and 21%. Four more cases have no calculated rate. Nearly all the rates are of silanes and germanes, and none is of Mo, W, Ru, Rh or Ir, nor of an exchange between centres, a silylation, an addition to an oxo or a transfer of O.", "In 47 random cases with a rate, most of them small, a separate search from other random starts gave one over ten times higher in 1 (2%), by 300,000 times, and over ten times lower in 2.", "DFT refines only the potential's lowest saddle for a stage, unless that fails. "], "molecules": {"RhH(PF3)3": {"spin": "singlet", "charges_e": ["Rh -0.06"], "dipole_D": 0.25, "symmetry_number": 2}, "Si2H6": {"spin": "singlet", "reacting_bonds": ["Si–Si 2.33 Å, order 0.95"], "charges_e": ["Si +0.20"], "dipole_D": 0.0, "symmetry_number": 6}, "RhH(SiH3)2(PF3)3": {"search": "This form is from a further search, which made its ligands change places. It's 31 kJ/mol under the first search's in ωB97M-V, from which the path was sought.", "spin": "singlet", "reacting_bonds": ["Rh–Si 2.40 Å, order 0.81", "Rh–Si 2.39 Å, order 0.79"], "charges_e": ["Rh +0.01"], "dipole_D": 1.4, "symmetry_number": 1}}, "the_parted_bond_in_the_product": "Si–Si 3.00 Å, order 0.14", "reaction_enthalpy_at_298_K_kJ_mol": {"ωB97M-V": -139.2, "PW6B95-D3(BJ)": -123.2, "PBE0-D3(BJ)": -134.9, "r²SCAN-D4": -137.6, "range": "16.0 kJ/mol, 12% of their mean size", "signs": "agree"}, "of_which_zero_point_kJ_mol": 13.0, "reaction_entropy_at_298_K_J_mol_K": -191.2, "ωB97M-V_reaction_free_energy_at_1_bar_kJ_mol": {"100 °C": -67.6, "200 °C": -48.1, "300 °C": -28.8, "400 °C": -9.6}, "paths": [{"whole_spin": "singlet", "tries": 128, "path": "The lowest found. A lower one may exist.", "stages": [{"saddle_between": "the reactants' complex and the product, by descents on the potential, whose saddle is like this one", "imaginary_mode_cm-1": "112i", "enthalpy_over_the_free_reactants_at_298_K_kJ_mol": {"ωB97M-V": -2.2, "PW6B95-D3(BJ)": -6.5, "PBE0-D3(BJ)": -7.0, "r²SCAN-D4": -6.8, "range": "4.8 kJ/mol, of values near zero", "signs": "agree"}, "of_which_zero_point_kJ_mol": 5.9, "entropy_at_298_K_J_mol_K": -172.0, "parting": ["Si–Si 2.38 Å, order 0.85"], "forming": ["Rh–Si 2.97 Å, order 0.16", "Rh–Si 2.92 Å, order 0.18"], "charge_on_the_first_reactants_atoms_e": 0.06, "structure_Å": "Rh 0.00 0.00 0.00; F 3.12 0.95 -0.06; P 2.13 -0.05 0.61; F 2.52 0.22 2.10; F 2.96 -1.36 0.40; F -0.23 1.90 -2.54; P 0.26 0.48 -2.11; F -0.48 -0.35 -3.22; F 1.67 0.52 -2.77; F -2.36 1.02 2.02; P -0.83 1.08 1.71; F -0.68 2.63 1.62; F -0.31 0.90 3.18; H -1.51 0.18 -0.50; Si -0.60 -2.40 1.66; H -0.90 -3.79 2.08; H -1.76 -1.60 2.10; H 0.62 -2.00 2.40; Si -0.36 -2.82 -0.67; H 0.83 -2.35 -1.43; H -1.60 -2.55 -1.44; H -0.19 -4.29 -0.58"}]}], "rates": {"°C": [100, 200, 300, 400], "log10_rate_constant_cm3_per_molecule_and_s": {"ωB97M-V": [-15.2, -15.2, -15.2, -15.1], "PW6B95-D3(BJ)": [-14.6, -14.7, -14.8, -14.8], "PBE0-D3(BJ)": [-14.5, -14.7, -14.7, -14.8], "r²SCAN-D4": [-14.6, -14.7, -14.7, -14.8], "range": [0.7, 0.5, 0.5, 0.3]}, "ωB97M-V_log10_chance_per_collision": [-5.7, -5.7, -5.7, -5.7], "ωB97M-V_limited_at_300_°C_by": "a saddle", "ωB97M-V_tunnelling_factor_at_the_highest_saddle": [1.0, 1.0, 1.0, 1.0]}, "doubts": ["A single product has to lose its energy in collisions, so at a reactor's low pressure the rate can be far lower, or the product may fall apart in another way.", "Some of these results are doubtful; see the notes after them."], "notes_on_the_results": {"doubts": ["Its highest saddle lies below the free reactants in electronic energy, where transition-state theory overstates the rate. No barrier was sought on the way into the complex before it."]}, "run_times": ["search over shapes, conformers and spins, with the learned potential OrbMol-v2, 3 runs (8 to 22 atoms): 16 to 117 s each on 4 vCPUs (AMD EPYC, Intel Xeon).", "ωB97X-D3(BJ) relaxations and vibrations, and single points in four functionals, in PySCF, 4 runs (14 to 22 atoms): 2,418 to 7,439 s each on 32 vCPUs (AMD EPYC, Intel Xeon).", "ωB97X-D3(BJ) relaxations and vibrations, and single points in four functionals, in PySCF (8 atoms): 60 s on 4 vCPUs (AMD EPYC).", "search for a reaction's path, with the learned potential OrbMol-v2, 2 runs (22 atoms): 510 to 749 s each on 16 vCPUs (AMD EPYC, Intel Xeon).", "ωB97X-D3(BJ) saddle search and vibrations, and single points in four functionals, in PySCF (22 atoms): 3,603 s on 32 vCPUs (AMD EPYC).", "ωB97X-D3(BJ) relaxation of a complex, in PySCF (22 atoms): 3,408 s on 32 vCPUs (AMD EPYC).", "search for forms with the ligands in other places, with the learned potential OrbMol-v2 (22 atoms): 37 s on 4 vCPUs (AMD EPYC)."]}